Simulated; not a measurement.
{"formula": "TiW4B6", "space_group": "Cmmm", "property": "Bader charges", "method": {"name": "r²SCAN, with Bader's analysis of the density", "program": "our DFT code", "known_error": "In our tests on over 100 crystals, our DFT code's and VASP's mean charges of an element differed by 0.01 e in the median, and by about 0.3 e at most, in perchlorates, where our DFT code's match a calculation with all the electrons."}, "notes": ["Sites are numbered by element in the order of the structure's list, and are given only where an element's atoms differ by 0.05 e or more.", "A Bader charge is not an oxidation state: in a salt it's usually smaller, and in an alloy it also counts how the atoms share the space.", "Our own script averages the atoms' charges, and gives any maximum of the density on a bond between two like atoms of a non-metal or metalloid to those atoms.", "Electrons between the atoms, as in an electride, count as an atom's unless the density has a maximum there.", "The values leave out spin–orbit coupling."], "structure": {"cell": {"a": 3.075, "b": 22.217, "c": 3.165}, "sites": [["Ti", "2a", 0, 0, 0], ["W", "4i", 0, 0.3848, 0], ["W", "4j", 0, 0.1947, 0.5], ["B", "4i", 0, 0.2732, 0], ["B", "4j", 0, 0.0816, 0.5], ["B", "4j", 0, 0.4606, 0.5]], "relaxed_in": "r²SCAN", "starting_structure": "a guess, made by putting other elements into another crystal's structure, and relaxing or resizing it with learned potentials"}, "values": {"mean_charges_e": {"Ti": 1.53, "W": 0.79, "B": -0.78}, "charges_of_unlike_sites_e": {"B1": -0.81, "B2": -0.81, "B3": -0.73}, "mean_basin_volumes_Å3": {"Ti": 8.1, "W": 12.9, "B": 8.1}}, "ground_state": {"method": "r²SCAN", "program": "our DFT code", "energy_above_hull_meV_per_atom": 10, "magnetic_order": "none"}, "run_times": {"this_property": ["Our DFT code, r²SCAN single point with Bader charges (11 atoms, 960 k-points): 12 s on 16 vCPUs (AMD EPYC)."]}}